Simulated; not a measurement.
{"formula": "CmNiPb", "space_group": "Pnma", "property": "altermagnetism and spin splitting", "method": {"name": "r²SCAN", "program": "dft", "known_error": "Its classing of a given order agreed with a second analysis for all 137 antiferromagnets in our tests, so it is as sure as the calculated order and structure."}, "notes": ["These values belong to the calculated collinear order, which may well not be the real one, and another order would have others.", "The values leave out spin–orbit coupling.", "The remaining notes are on the crystal's structure and ground state.", "Nearly all the compounds of Cm from which the hull is built are copies of like elements' compounds, so a missing competing phase is likelier than usual.", "r²SCAN can choose the wrong magnetic order in a metal."], "structure": {"cell": {"a": 7.342, "b": 4.616, "c": 7.746}, "sites": [["Cm", "4c", 0.0188, 0.25, 0.1968], ["Ni", "4c", 0.2934, 0.25, 0.9187], ["Pb", "4c", 0.1831, 0.25, 0.5887]], "relaxed_in": "r²SCAN", "starting_structure": "a guess, made by putting other elements into another crystal's structure, with its cell estimated from like compounds, by learned potentials and a fit to DFT's volumes"}, "values": {"is_altermagnet": false, "largest_spin_moment_within_a_sphere_μB": 6.85, "best_other_order_less_best_altermagnet_meV_per_magnetic_atom": -8.9}, "ground_state": {"method": "r²SCAN", "program": "dft", "energy_above_hull_meV_per_atom": 30, "magnetic_order": "antiferromagnetic"}, "notes_on_the_results": {"notes": ["In the calculated order, spins are parallel out to 3.76 Å, and opposed in half of the Cm–Cm pairs at 3.83 Å and in all at 4.62 Å. The real crystal's pattern can be another.", "It isn't an altermagnet, since a translation takes one spin's atoms to the other's, which makes the two spins' bands the same at every k-point. Of the orders that were searched, the best altermagnet lies 8.9 meV per Cm higher. That compares the best order of each sort on the structure and k-points of the search's rougher runs, and so leaves out what each gains by relaxing.", "The remaining notes are on the crystal's structure and ground state.", "Another structure of this formula, one built by analogy with a form of SmPdPb, in space group P-62m, lies 14 meV per atom below the crystal."]}}